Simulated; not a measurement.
{"formula": "Ca10(PO4)6Te", "space_group": "P-3", "property": "lattice thermal conductivity", "of": {"temperature_K": 300}, "method": {"name": "the phonons' Boltzmann equation with three-phonon, four-phonon and isotope scattering, and wave-like tunnelling between branches, on forces from r²SCAN", "program": "The DFT code, phono3py 4.13 and FourPhonon 1.3, with our own scripts for the force constants", "known_error": "In our test of r²SCAN near 300 K on 44 crystals that are bonded in three dimensions, it lay typically 13% above single crystals' measured values and 50% above polycrystals', and one in ten was off by a factor of 2."}, "notes": ["The crystal is taken as perfectly ordered, and any mixing of its elements on one kind of site, as in a solid solution, would usually lower the conductivity, and greatly if their masses differ widely.", "The conductivity is a mean over directions, for the perfect lattice as it is at 0 K, whether or not that survives to this temperature.", "The force constants were fitted to the forces in 48 randomly displaced supercells, with Born charges found by perturbation theory with r²SCAN.", "The strongest bonds set the cubic forces' share, which says little of a loosely held atom.", "The carriers' medians are weighted by the heat that each mode carries, and that of the free path needn't be the product of the other two. These medians follow whichever modes still carry the heat, so more scattering can raise them.", "Branches are counted from the lowest at each wavevector.", "The phonons' mesh has 125 wavevectors, and a listed mode's share of the heat is that of all its equivalent wavevectors together. The modes nearest Γ also stand for the longer waves that the mesh misses, so their shares, and those of the lowest frequencies, depend on the mesh. The four-phonon rates are sampled at random, so the lifetime and share of a mode that is scattered mostly that way can be far off.", "Tunnelling between branches is in the conductivity, and is left out of the shares of the heat and of the medians.", "An element's sites are numbered in the order in which the structure lists them.", "Wavevectors q are in the reciprocal axes of the conventional cell.", "The values leave out spin–orbit coupling.", "The remaining notes are on the crystal's structure and ground state.", "The gap in r²SCAN is typically 20 to 30% too narrow, by our tests.", "With spin–orbit coupling a gap in r²SCAN is usually too narrow, so it needn't be nearer the real one than the gap without."], "caution": "The crystal's structure or ground state is in some doubt; see the notes after the results.", "values": {"conductivity_W_per_m_K": 1.2, "conductivity_by_axis_W_per_m_K": {"a": 1.1, "b": 1.1, "c": 1.5}, "isotopically_pure_conductivity_W_per_m_K": 1.2, "conductivity_in_100_nm_grains_W_per_m_K": 1.2, "conductivity_by_axis_within_one_100_nm_grain_W_per_m_K": {"a": 1.0, "b": 1.0, "c": 1.4}, "frequency_below_which_heat_is_carried_in_100_nm_grains_cm-1": {"50%": 73, "90%": 240}, "percent_of_heat_by_the_lowest_three_branches_in_100_nm_grains": 48, "lattice_thermal_diffusivity_mm2_per_s": 0.55, "isochoric_heat_capacity_MJ_per_m3_K": 2.2, "heat_carriers": {"median_free_path_nm": 3.7, "median_speed_km_per_s": 2.1, "median_lifetime_ps": 1.5, "percent_of_heat_capacity_that_carries_half_the_heat": 1.3}, "frequency_below_which_heat_is_carried_cm-1": {"50%": 68, "90%": 234}, "percent_of_heat_by_frequency_cm-1": {"0 to 50": 37, "50 to 100": 34, "100 to 150": 9, "150 to 200": 7, "200 to 250": 5, "250 to 300": 3, "300 to 350": 3, "over 350": 3}, "percent_of_heat_by_branch": {"1": 18, "2": 27, "3": 7, "4": 3, "5": 4, "6": 2, "7 to 123": 39}, "modes_that_carry_the_most_heat": [{"branch": 1, "at": "q = (1/5, 0, 0)", "equivalent_wavevectors": 6, "frequency_cm-1": 25, "speed_km_per_s": 2.9, "lifetime_ps": 10, "percent_of_heat": 8.0}, {"branch": 2, "at": "q = (1/5, 0, 0)", "equivalent_wavevectors": 6, "frequency_cm-1": 29, "speed_km_per_s": 3.3, "lifetime_ps": 6.5, "percent_of_heat": 6.4}, {"branch": 2, "at": "q = (0, 1/5, 1/5)", "equivalent_wavevectors": 6, "frequency_cm-1": 45, "speed_km_per_s": 3.0, "lifetime_ps": 5.2, "percent_of_heat": 4.5}, {"branch": 2, "at": "q = (0, 0, 1/5)", "equivalent_wavevectors": 2, "frequency_cm-1": 35, "speed_km_per_s": 3.3, "lifetime_ps": 7.0, "percent_of_heat": 3.4}, {"branch": 1, "at": "q = (0, 0, 1/5)", "equivalent_wavevectors": 2, "frequency_cm-1": 35, "speed_km_per_s": 3.3, "lifetime_ps": 7.0, "percent_of_heat": 3.4}, {"branch": 7, "at": "q = (0, 1/5, 1/5)", "equivalent_wavevectors": 6, "frequency_cm-1": 90, "speed_km_per_s": 4.8, "lifetime_ps": 1.5, "percent_of_heat": 3.3}, {"branch": 2, "at": "q = (1/5, 0, 1/5)", "equivalent_wavevectors": 6, "frequency_cm-1": 45, "speed_km_per_s": 3.1, "lifetime_ps": 2.7, "percent_of_heat": 2.5}, {"branch": 3, "at": "q = (1/5, 0, 0)", "equivalent_wavevectors": 6, "frequency_cm-1": 47, "speed_km_per_s": 4.2, "lifetime_ps": 1.5, "percent_of_heat": 2.3}], "heat_capacity_weighted_anharmonic_linewidth_percent_of_frequency": 3.9, "cubic_forces_at_classical_thermal_displacements_percent_of_harmonic": 14, "four_phonon_percent_of_heat_carrying_phonons_scattering": 24, "tunnelling_percent_of_conductivity": 48}, "structure": {"cell": {"a": 9.58, "c": 6.847}, "sites": [["Ca", "2d", "1/3", "2/3", 0.0098], ["Ca", "2d", "1/3", "2/3", 0.5187], ["Ca", "6g", 0.0176, 0.273, 0.7398], ["P", "6g", 0.0302, 0.4024, 0.2476], ["O", "6g", 0.0735, 0.3096, 0.3977], ["O", "6g", 0.0965, 0.3964, 0.0461], ["O", "6g", 0.1171, 0.5838, 0.3031], ["O", "6g", 0.1548, 0.6706, 0.7523], ["Te", "1a", 0, 0, 0]], "relaxed_in": "r²SCAN", "starting_structure": "a guess, made by putting other elements into another crystal's structure, and relaxing or resizing it with learned potentials"}, "ground_state": {"method": "r²SCAN", "program": "dft", "energy_above_hull_meV_per_atom": 0, "magnetic_order": "none"}, "notes_on_the_results": {"notes": ["The conductivity would be 21% higher without four-phonon scattering, and unchanged in the relaxation-time approximation.", "Our own correction for the longest sound waves, which phono3py's mesh samples poorly, gives 8% of the conductivity.", "The grains' walls are taken to scatter every phonon. The conductivity in grains includes 0.58 W/(m K) of tunnelling, which was calculated again with the walls' scattering added to the modes' widths. The values by axis within one grain include tunnelling.", "Tunnelling isn't calculated again for the mean values without four-phonon scattering and with one isotope of each element, but is held at 0.58 W/(m K).", "By the fitted force constants, the lowest optical mode at Γ is 61 cm⁻¹, with 51% of its kinetic energy on O (24% on O1 and 12% on O3) and 33% on Ca (22% on Ca3); and the lowest mode of the waves that double the cell, at L, is 41 cm⁻¹, with 44% of its kinetic energy on O (26% on O1 and 11% on O3), 26% on Ca (21% on Ca3) and 24% on Te. A mode can be low because its atoms are heavy, so these shares needn't show which atom is held most loosely.", "A separate calculation of its harmonic spectrum, by frozen waves, found no imaginary mode at its own wavevectors.", "The remaining notes are on the crystal's structure and ground state.", "The ground state's band edges weren't searched for again with spin–orbit coupling, so its gap with that may be too wide."]}, "run_times": {"this_property": ["Drawing of randomly displaced supercells: 4 s on 4 vCPUs (AMD EPYC).", "r²SCAN single point, 52 runs: from 8 s (123 atoms, 2 k-points) to 33 s (205 atoms, 2 k-points) on 16 vCPUs, summing to 16 min.", "r²SCAN DFPT permittivity and Born charges with their ground state (41 atoms, 24 k-points, further k-points of its own for the field's response): 38 s on 16 vCPUs (AMD EPYC).", "phono3py and FourPhonon, phonon Boltzmann transport with three-phonon scattering and randomly sampled four-phonon processes, after a fit of force constants to given forces (41 atoms, 125 three-phonon q-points): 9.0 min on 16 vCPUs (Intel Xeon).", "Together these used 6.7 vCPU-hours."]}}